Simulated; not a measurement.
{"formula": "FrSeF6", "space_group": "R-3m", "property": "altermagnetism and spin splitting", "method": {"name": "r²SCAN", "program": "dft", "known_error": "Its classing of a given order agreed with a second analysis for all 137 antiferromagnets in our tests, so it is as sure as the calculated order and structure."}, "notes": ["These values belong to the calculated collinear order, which may well not be the real one, and another order would have others.", "The values leave out spin–orbit coupling.", "The remaining notes are on the crystal's structure and ground state.", "Nearly all the compounds of Fr from which the hull is built are copies of like elements' compounds, so a missing competing phase is likelier than usual.", "r²SCAN can choose the wrong magnetic order, or give one to a crystal that really has none."], "caution": "The crystal's structure or ground state is in some doubt; see the notes after the results.", "values": {"is_altermagnet": false, "largest_spin_moment_within_a_sphere_μB": 0.16}, "structure": {"cell": {"a": 8.087, "c": 8.166}, "sites": [["Fr", "3a", 0, 0, 0], ["Se", "3b", 0, 0, 0.5], ["F", "18h", 0.106, 0.894, 0.6308]], "relaxed_in": "r²SCAN", "starting_structure": "a guess, made by putting other elements into another crystal's structure, with its cell estimated from like compounds, by learned potentials and a fit to DFT's volumes"}, "ground_state": {"method": "r²SCAN", "program": "dft", "energy_above_hull_meV_per_atom": 29, "magnetic_order": "antiferromagnetic", "kind_of_order_is_decided_in_this_method": false}, "notes_on_the_results": {"notes": ["In the calculated order, spins are parallel out to 2.60 Å, and opposed in 1/3 of the F–F pairs at 3.24 Å and in none at 3.66 Å. The real crystal's pattern can be another.", "It isn't an altermagnet, since a translation takes one spin's atoms to the other's, which makes the two spins' bands the same at every k-point. None of the orders that were searched is one.", "The remaining notes are on the crystal's structure and ground state.", "The magnetic order is undecided, since the lowest states are too close to rank with confidence.", "The gap depends on the order: in r²SCAN and on the same k-points, another state, with a net moment of 1.0 μB per formula unit, has a gap that is 0.26 eV narrower.", "Where a spin is spread over several atoms, as here, the gap in r²SCAN was typically about half of HSE06's in our tests."]}}